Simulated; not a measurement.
{"formula": "CmP3O9", "space_group": "C222_1", "property": "magnetic ground state among collinear orders", "method": {"name": "r²SCAN", "program": "dft", "known_error": "On compounds of Ce, Yb and the actinides in our tests, it told rightly whether a magnet has a net moment or is an antiferromagnet in 29 of 41, and gave moments to 30 of 43 that have no magnetic order."}, "notes": ["The moments are spins alone, and a site's is that within a sphere whose radius is about 0.4 of its atom's shortest bond.", "The values with spin–orbit coupling rest on a further run, with no atom moved and the spins started along c. All the others leave it out.", "Nearly all the compounds of Cm from which the hull is built are copies of like elements' compounds, so a missing competing phase is likelier than usual.", "The gap in r²SCAN is typically 20 to 30% too narrow, by our tests.", "With spin–orbit coupling a gap in r²SCAN is usually too narrow, so it needn't be nearer the real one than the gap without."], "caution": "Some of these results are doubtful; see the notes after them.", "structure": {"cell": {"a": 8.543, "b": 11.172, "c": 7.292}, "sites": [["Cm", "4a", 0.1242, 0, 0], ["P", "4a", 0.7483, 0, 0], ["P", "8c", 0.0105, 0.3251, 0.454], ["O", "4b", 0, 0.3762, 0.25], ["O", "8c", 0.0195, 0.1948, 0.0397], ["O", "8c", 0.1378, 0.3909, 0.9552], ["O", "8c", 0.1538, 0.0205, 0.6686], ["O", "8c", 0.1557, 0.373, 0.5376]], "relaxed_in": "r²SCAN", "starting_structure": "a guess, made by putting other elements into another crystal's structure, with its cell estimated from like compounds, by learned potentials and a fit to DFT's volumes"}, "values": {"magnetic_order": "antiferromagnetic", "kind_of_order_is_decided_in_this_method": true, "net_moment_μB_per_formula_unit": 0.0, "site_moments_μB": {"Cm": [6.48, -6.48]}, "with_spin_orbit": {"sizes_of_spin_moments_μB": {"Cm": 6.3}}, "without_it_on_the_same_k_points": {"sizes_of_spin_moments_μB": {"Cm": 6.48}}, "list_of_orders": [{"order": "spins opposed in all of the Cm–Cm pairs at 4.22 Å, none at 7.01 Å and all at 7.03 Å", "energy_meV_per_magnetic_atom": -0.8}, {"order": "spins opposed in all of the Cm–Cm pairs at 4.22 Å, half at 7.01 Å and half at 7.03 Å", "energy_meV_per_magnetic_atom": -0.7}, {"order": "the ground state's order (spins opposed in all of the Cm–Cm pairs at 4.22 Å, all at 7.01 Å and none at 7.03 Å)", "energy_meV_per_magnetic_atom": -0.7}, {"order": "spins opposed in half of the Cm–Cm pairs at 4.22 Å, half at 7.01 Å and all at 7.03 Å", "energy_meV_per_magnetic_atom": -0.4}, {"order": "parallel spins", "energy_meV_per_magnetic_atom": 0}]}, "ground_state": {"method": "r²SCAN", "program": "dft", "energy_above_hull_meV_per_atom": 0}, "notes_on_the_results": {"notes": ["By their coarse meshes of k-points, the list's energies can be several meV off.", "The lowest orders that were compared lie within 1 meV per magnetic atom of each other, so in this method the crystal would order only below about 10 K, if at all, unless other pairs of spins couple more strongly.", "Spins are opposed in all of the Cm–Cm pairs at 4.22 Å. The spins form alternating (001) layers, 3.6 Å apart.", "This is the lowest state found from nine collinear starts. The list's distances and energies, per Cm, are from rougher runs with fewer k-points, on the structure relaxed from parallel spins. With the full k-points, and relaxed only where that promised a gain, this state lies 0.7 meV per Cm below parallel spins. Relaxing this order promised next to no gain, so its structure is the one to which the parallel start relaxed. The order that is lowest in the list has no final run to set against this one, so the pattern of the opposed spins is in doubt. The list leaves out further states, from −0.4 up."]}}